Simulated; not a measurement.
{"formula": "Ti5Pt3", "space_group": "P6_3/mcm", "property": "magnetic ground state among collinear orders", "method": {"name": "r²SCAN", "program": "dft", "known_error": "On metals with no moment on V to Ni or in an f shell in our tests, it told rightly whether a magnet has a net moment or is an antiferromagnet in 4 of 7, gave moments to 7 of 18 that have no magnetic order, and made weak magnets' moments several times too large. Its competing phases and elements may have used any of our builds. Put on one zero, their energies agreed within 0.13 meV per atom in nine of ten, but about one magnetic run in fifty ended in another state."}, "notes": ["The moments are spins alone, and a site's is that within a sphere whose radius is about 0.4 of its atom's shortest bond.", "A label such as Ti1 counts that element's sites, in the structure's order.", "The values with spin–orbit coupling rest on a further run, with no atom moved and the spins started along c. All the others leave it out."], "caution": "Some of these results are doubtful; see the notes after them.", "structure": {"cell": {"a": 7.792, "c": 4.969}, "sites": [["Ti", "4d", "1/3", "2/3", 0], ["Ti", "6g", 0.2431, 0, 0.25], ["Pt", "6g", 0.6021, 0, 0.25]], "relaxed_in": "r²SCAN", "starting_structure": "a guess, made by putting other elements into another crystal's structure, and relaxing or resizing it with learned potentials"}, "values": {"magnetic_order": "antiferromagnetic", "kind_of_order_is_decided_in_this_method": true, "net_moment_μB_per_formula_unit": 0.0, "site_moments_μB": {"Ti1": [0.24, -0.24]}, "with_spin_orbit": {"sizes_of_spin_moments_μB": {"Ti": {"from": 0.0, "to": 0.2}}}, "without_it_on_the_same_k_points": {"sizes_of_spin_moments_μB": {"Ti": {"from": 0.0, "to": 0.21}}}, "list_of_orders": [{"order": "parallel spins (0.1 μB on Ti)", "energy_meV_per_magnetic_atom": -2.9}, {"order": "the ground state's order (spins opposed in half of the Ti1–Ti1 pairs at 2.47 Å and all at 4.50 Å)", "energy_meV_per_magnetic_atom": -2.1}, {"order": "spins opposed in half of the Ti1–Ti1 pairs at 2.47 Å and none at 4.50 Å", "energy_meV_per_magnetic_atom": -1.8}, {"order": "spins opposed in half of the Ti1–Ti1 pairs at 2.47 Å and 2/3 at 4.50 Å", "energy_meV_per_magnetic_atom": -1.3}, {"order": "no moments", "energy_meV_per_magnetic_atom": 0}]}, "ground_state": {"method": "r²SCAN", "program": "dft", "energy_above_hull_meV_per_atom": 14}, "notes_on_the_results": {"notes": ["By their coarse meshes of k-points, the list's energies can be several meV off.", "The crystal lies 14 meV per atom above another structure of this formula, one built by analogy with a form of Ti₅VPt₂, in space group P-4m2.", "Spins are opposed in half of the Ti1–Ti1 pairs at 2.48 Å. Only some starts reach its moments, and DFT often gives such a metal moments that the real one lacks, so this one's may not be real.", "This is the lowest state found from 15 collinear starts. The list's distances and energies, per magnetic atom, are from rougher runs with fewer k-points, on the structure relaxed from parallel spins. With the two compared states relaxed and with the full k-points, this state lies 4.4 meV per magnetic atom below the state without moments. The list leaves out further states, from −1.0 up. The atoms that count as magnetic here are 2/5 of the Ti."]}}